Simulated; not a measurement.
{"formula": "PdZn2Al6", "space_group": "Immm", "property": "plasma frequency and Fermi velocity", "method": {"name": "r²SCAN", "program": "The DFT code and BoltzTraP2 26.3.1", "known_error": "In our tests on 28 metals, its plasma frequencies missed the measured ones by 13% in the median and were mostly too high, most of all in the magnets Fe and FeSn, at 1.7 and 2.6 times the measured."}, "notes": ["BoltzTraP2 interpolated the bands from 578 irreducible k-points. The sums over the Fermi surface are at 300 K, without spin–orbit coupling. The plasma frequency is Drude's, unscreened. All electrons are taken to have one mean free path λ, which isn't calculated. Correlations that make electrons heavier are left out."], "values": {"plasma_frequency_eV": 6.06, "rms_fermi_velocity_1e5_m_per_s": 9.8, "resistivity_times_mean_free_path_1e-16_ohm_m2": 14.3, "lowest_plasma_frequency_eV": 5.32, "highest_plasma_frequency_eV": 6.46, "resistivity_times_mean_free_path_along_best_axis_1e-16_ohm_m2": 12.6, "resistivity_times_mean_free_path_along_worst_axis_1e-16_ohm_m2": 17.4}, "structure": {"cell": {"a": 4.169, "b": 5.902, "c": 12.537}, "sites": [["Pd", "2a", 0, 0, 0], ["Zn", "4i", 0, 0, 0.3325], ["Al", "4h", 0, 0.2525, 0.5], ["Al", "8l", 0, 0.248, 0.1645]], "relaxed_in": "r²SCAN", "starting_structure": "a guess, made by putting other elements into another crystal's structure, and relaxing or resizing it with learned potentials"}, "ground_state": {"method": "r²SCAN", "program": "dft", "energy_above_hull_meV_per_atom": 0, "magnetic_order": "none"}, "notes_on_the_results": {"notes": ["The plasma frequency is 6.46 eV along a, 6.34 along c and 5.32 along b, with a root mean square of 6.06. On their own k-mesh, these sums have 0.25 states per eV and atom at the Fermi level.", "The resistivity times λ is 12.6 × 10⁻¹⁶ Ω m² along a, 13.6 along c and 17.4 along b, with a harmonic mean of 14.3."]}, "run_times": {"this_property": ["r²SCAN single point with band energies (9 atoms, 320 k-points, bands at 93 k-points): 16 s on 4 vCPUs (AMD EPYC).", "r²SCAN single point with band energies, 4 runs (9 atoms, 320 k-points): from 11 s (bands at 249 k-points) to 15 s (bands at 320 k-points) on 16 vCPUs (AMD EPYC), summing to 48 s.", "BoltzTraP2, band interpolation and Boltzmann transport, 3 runs (9 atoms, 6 bands): from 12 s (249 irreducible k-points) to 14 s (578 irreducible k-points) on 4 vCPUs (Intel Xeon), summing to 39 s.", "Together these used 16 vCPU-minutes."]}}